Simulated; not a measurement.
{"formula": "Fr2BaZn3F12", "space_group": "R-3m", "property": "magnetic ground state among collinear orders", "method": {"name": "r²SCAN", "program": "dft", "known_error": "On oxides and halides that come out as metals without a U in our tests, it told rightly whether a magnet has a net moment or is an antiferromagnet in 25 of 44, and gave moments to 32 of 38 that have no magnetic order."}, "notes": ["The moments are spins alone, and a site's is that within a sphere whose radius is about 0.4 of its atom's shortest bond.", "A label such as F1 counts that element's sites, in the structure's order.", "The values with spin–orbit coupling rest on a further run, with no atom moved and the spins started along c. All the others leave it out.", "Nearly all the compounds of Fr from which the hull is built are copies of like elements' compounds, so a missing competing phase is likelier than usual.", "Without a U, r²SCAN can turn an insulating oxide or halide with moments into a metal.", "r²SCAN can give a metal moments that are too large, or that the real one lacks, and can choose the wrong order."], "caution": "Some of these results are doubtful; see the notes after them.", "values": {"magnetic_order": "ferromagnetic", "kind_of_order_is_decided_in_this_method": false, "net_moment_μB_per_formula_unit": 2.0, "magnetisation_T": 0.077, "site_moments_μB": {"Zn": 0.22, "F1": 0.1, "F2": 0.13}, "spin_polarisation_at_fermi_level_percent": -100, "whole_band_gap_of_the_insulating_spin_eV": 6.52, "with_spin_orbit": {"sizes_of_spin_moments_μB": {"Zn": 0.22}, "net_spin_moment_μB_per_formula_unit": 1.98}, "without_it_on_the_same_k_points": {"sizes_of_spin_moments_μB": {"Zn": 0.22}, "net_spin_moment_μB_per_formula_unit": 2.0}, "list_of_orders": [{"order": "parallel spins", "energy_meV_per_magnetic_atom": 0}, {"order": "spins opposed in none of the Zn–Zn pairs at 3.81 Å and all at 6.39 Å", "energy_meV_per_magnetic_atom": 0.7}, {"order": "spins opposed in 1/3 of the Zn–Zn pairs at 3.81 Å and 1/3 at 6.39 Å", "energy_meV_per_magnetic_atom": 22}, {"order": "spins opposed in 1/3 of the Zn–Zn pairs at 3.81 Å and 1/6 at 6.39 Å", "energy_meV_per_magnetic_atom": 23}]}, "structure": {"cell": {"a": 7.621, "c": 18.004}, "sites": [["Fr", "6c", 0, 0, 0.3919], ["Ba", "3a", 0, 0, 0], ["Zn", "9d", 0.5, 0, 0.5], ["F", "18h", 0.1233, 0.8767, 0.1512], ["F", "18h", 0.1513, 0.8487, 0.7293]], "relaxed_in": "r²SCAN", "starting_structure": "a guess, made by putting other elements into another crystal's structure, with its cell estimated from like compounds, by learned potentials and a fit to DFT's volumes"}, "ground_state": {"method": "r²SCAN", "program": "dft", "energy_above_hull_meV_per_atom": 0}, "notes_on_the_results": {"notes": ["By their coarse meshes of k-points, the list's energies can be several meV off.", "The polarisation is averaged over about 0.1 eV, and is negative since it favours the minority spin.", "The magnetic order is undecided, since the lowest states are too close to rank with confidence. One of them has opposed spins and no net moment, and the values are for another. The pairs that F bridges at over 140° are Zn–F–Zn at 3.81 Å (145°).", "This is the lowest state found from nine collinear starts. The list's distances and energies, per Zn, are from rougher runs with fewer k-points, on the structure relaxed from parallel spins. With the full k-points, and relaxed only where that promised a gain, the best other state lies 0.7 meV per Zn higher. The list leaves out further states, from +41 up.", "The ground state's Fermi level lies about 0.3 eV below a gap of about 5.9 eV, with 2 holes between them for every 18 atoms. It is a half-metal, with its gap in the majority spin."]}}